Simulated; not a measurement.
{"material": "Pnma TiSi(001) on R-3m SnSb₂Te₄(0001)", "family": "metals on semiconductors and insulators", "design": {"substrate": "SnSb2Te4", "film": "TiSi", "fit": 1}, "method": "One abrupt interface between two stoichiometric slabs in vacuum, at 0 K, with the film strained to the substrate. Indices are on the axes of each space group's standard setting. Each crystal was relaxed beforehand in r²SCAN+rVV10 in VASP. The learned potential PET-MAD ranked its faces and endings, and with D3 chose the arrangement, and but for magnetic metals and some other magnets set the film's thinning and inner displacements and each slab's far face, which DFT holds as they are. r²SCAN+rVV10 in our DFT code (PAW, 480 eV, dipole correction) relaxed up to 6 Å on each side of the interface, and the same atoms of each slab alone, for up to three pairs of endings. The values are those of the pair with the highest work of separation less the cost of its two cuts, which is the potential's less what the bare slabs gain in DFT. Band edges are those of the unstrained bulk crystals in HSE06, plus any spin–orbit shift from r²SCAN in VASP, lined up by the atoms' potentials in each slab's middle, and followed to the interface along any field there.", "check_against_measurements": {"summary": "The barriers were compared with published measurements on 249 pairs, whatever face was measured and with a pair's two barriers related by its measured gap, and were 0.45 eV off for electrons and 0.53 for holes (root mean square), with the largest misses on wide gaps. Their differences between two substrates under one metal beat predicting none, though for electrons only narrowly without the gaps of over 5 eV, but those between two metals on one substrate didn't: they were 0.44 eV off against 0.38, though 70% of those measured at 0.2 eV or more had the right sign. The works were compared with those of 62 pairs, mostly from liquid drops on ceramics or glass and then raised by 28% (the median by which the solid metals' calculated surface energies exceed their liquids' measured surface tensions), and were 0.76 J/m² too high on average, most of all on nitrides, SiC and diamond, and their differences were worse than predicting none (1.04 against 0.54 J/m²). The dipole is unchecked. Where two metals' barriers were calculated to differ by 0.65 eV or more, the measured difference was typically a third of that, so a ranking of metals is the calculation's, and may not hold in real contacts. The 25 electron barriers that were calculated at 0.6 eV or less, with 1.5 eV or more for holes, were 0.5 eV too low on average. About a fifth of the library was added after this comparison: most of its magnets, ordered alloys and semimetals, every crystal of over 24 atoms, and those with Pr, Nd or a noble gas. Eleven electron barriers with those metals, seven of them Cr's, were then 0.77 eV off, or 0.43 without Cr on BN, which was 2.2 eV too low. Three more were stopped unfinished.", "properties": {"electron barrier": {"bar": "missed, with an error in a change of substrate of 0.63 eV, against a bar of 0.40 and 1.31 for predicting no change", "least_change_taken_as_resolved": "0.65 eV"}, "hole barrier": {"bar": "missed, with an error in a change of substrate of 0.80 eV, against a bar of 0.40 and 1.71 for predicting no change", "least_change_taken_as_resolved": "0.8 eV"}}, "failed": {"a barrier's change between two metals on one substrate": "an error of 0.44 eV, against a bar of 0.40 and 0.38 for predicting no change", "work of separation": "an error in a change of 1.04 J/m², against a bar of 0.45 and 0.54 for predicting no change"}}, "known_limit": "Against measurements of liquid metals on crystals with a gap, this method's works of separation did worse than predicting no change. They are those of ideal, clean faces, and can be many times the measured ones, above all on diamond, SiC and nitrides. Our DFT code often warns that a k-mesh, which is shifted off Γ, lacks the crystal's symmetry. For 107 bulk crystals with that warning, the HSE06 gaps were within 0.1 eV of VASP's. Its effect on the slabs is untested.", "warnings": ["Spin–orbit coupling may close or invert SnSb₂Te₄'s gap, which these edges don't allow for, so they may be out by a few tenths of an eV.", "Nothing tests how far the two crystals would react in time, or whether this interface could be grown. Other faces, endings or oxygen contents can give very different values."], "caution": "Some of these results are doubtful; see the notes after them.", "substrate": {"formula": "SnSb2Te4", "space_group": "R-3m", "lattice_lengths_A": [4.333, 4.333, 42.31], "face": "(0001)", "cells_in_the_ending": 1, "outer_planes_before_relaxing": "Te, Sb at 1.7 Å", "on_the_relaxed_bare_face": "each element's outermost atom lies at a depth of 0.0 Å for Te, 1.7 Å for Sb and 5.5 Å for Sn", "hse06_gap_eV": 0.22, "r2scan_rvv10_gap_without_spin_orbit_coupling_eV": 0.43, "spin_orbit_coupling_included": true, "bare_ionisation_energy_eV": 4.77, "bare_electron_affinity_eV": 4.55}, "film": {"formula": "TiSi", "space_group": "Pnma", "lattice_lengths_A": [6.5, 3.627, 4.988], "face": "(001)", "cells_in_the_ending": 1, "outer_planes_before_relaxing": "TiSi, TiSi at 1.2 Å, TiSi at 2.5 Å", "on_the_relaxed_bare_face": "each element's outermost atom lies at a depth of 0.0 Å for Si and 0.1 Å for Ti", "note": "The lattice lengths are the unstrained crystal's, and the bare levels the strained film's.", "bare_work_function_eV": 3.99}, "fit": "2 cells of TiSi(001) on 3 of SnSb₂Te₄(0001), with [1-10] along [10-10], in 48.8 Å² and 82 atoms; the film is strained by +3.5% and +0.0% in the plane and −0.8% along its normal", "values": {"electron_barrier_eV": -0.26, "hole_barrier_eV": 0.48, "work_of_separation_J_per_m2": 0.86, "shortest_distance_across_A": 2.71, "interface_dipole_eV": -0.3}, "standard_errors": {"electron_barrier_eV": 0.26, "hole_barrier_eV": 0.26, "interface_dipole_eV": 0.26}, "definitions": {"electron_barrier_eV": "The substrate's conduction edge less the Fermi level.", "hole_barrier_eV": "The Fermi level less the substrate's valence edge.", "work_of_separation_J_per_m2": "The energy to part the interface into two relaxed slabs, with the film still strained.", "shortest_distance_across_A": "The shortest distance between an atom of the substrate and one of the film.", "interface_dipole_eV": "How far joining raises the film's levels against the substrate's, from where a common vacuum level puts them.", "standard_errors": "Rough allowances for tied endings, a field in a slab, charge in r²SCAN's bands or a semimetal's gap on the k-mesh. They aren't statistical, and leave out the method's own error."}, "search": ["the learned potential PET-MAD, with D3's dispersion, relaxed 32 placings, and has a work of separation of 1.06 J/m² for this one", "SnSb₂Te₄ ends, before relaxing and in one cell of its face, in Te, Sb at 1.7 Å", "TiSi ends, before relaxing and in one cell of its face, in TiSi, TiSi at 1.2 Å, TiSi at 2.5 Å"], "other_endings": [], "bonding": "shortest distance across 2.71 Å (Ti–Te, the film's atom first); contacts within 1.17 times their covalent radii and 0.7 Å of both atoms' shortest: Ti–Te 10.3 per nm² at 2.71–3.42 Å, Si–Te 4.1 per nm² at 2.76–2.83 Å", "structure": {"cell_A": [[0.0, 7.505, 0.0], [-6.499, -3.752, 0.0], [0.0, 0.0, 51.84]], "symbols": "Te Sb Te Sn Te Sb Te Te Sb Te Sn Te Sb Te Te Sb Te Sn Te Sb Te Te Sb Te Sn Te Sb Te Te Sb Te Sn Te Sb Te Te Sb Te Sn Te Sb Te Ti Si Si Ti Ti Si Si Ti Ti Si Si Ti Ti Si Si Ti Ti Si Si Ti Ti Si Si Ti Ti Si Si Ti Ti Si Si Ti Ti Si Si Ti Ti Si Si Ti", "substrate_atoms": 42, "positions_from_the_learned_potential_A": [[-2.16, 1.25, 6.75], [-4.33, 0.01, 8.42], [-4.33, 2.5, 10.4], [-2.17, 1.25, 12.27], [-4.33, 0.0, 14.15], [-4.33, 2.5, 16.13], [-2.17, 1.25, 17.79], [-4.33, 0.0, 20.86], [-4.33, 2.5, 22.52], [-2.17, 1.25, 24.49], [-4.33, -0.0, 26.38], [-4.32, 2.42, 28.26], [-2.19, 1.16, 30.15], [-2.14, 3.93, 32.26], [-4.33, -2.5, 6.75], [-6.5, -3.75, 8.42], [-0.0, 2.5, 10.4], [-4.33, 5.0, 12.27], [-6.5, 3.75, 14.15], [-0.0, 2.5, 16.13], [-4.33, 5.0, 17.79], [-6.5, 3.75, 20.86], [-6.5, -1.25, 22.52], [-4.33, 5.0, 24.49], [0.0, 0.0, 26.38], [-6.48, -1.2, 28.35], [-4.5, 4.76, 30.34], [-4.36, -0.11, 31.65], [-6.5, 1.25, 6.75], [-2.16, 3.76, 8.42], [-2.17, -1.25, 10.4], [-6.5, 1.25, 12.27], [-2.17, 3.75, 14.15], [-2.17, 6.25, 16.13], [-0.0, 5.0, 17.79], [-2.17, 3.75, 20.86], [-2.17, 6.25, 22.52], [-0.0, 5.0, 24.49], [-2.17, 3.75, 26.38], [-2.23, -1.22, 28.35], [-0.12, 4.95, 30.19], [-0.09, 0.1, 32.25], [-2.77, 4.88, 45.0], [-5.23, -2.12, 45.09], [-3.56, 2.51, 44.17], [-1.02, 1.86, 43.98], [-4.75, 4.55, 42.67], [-2.22, 3.93, 42.64], [-0.6, 1.13, 41.58], [-3.13, 1.75, 41.54], [-2.67, 4.71, 40.24], [-5.2, -2.17, 40.17], [-3.57, 2.52, 39.12], [-1.04, 1.89, 39.05], [-4.76, 4.56, 37.77], [-2.23, 3.95, 37.7], [-0.59, 1.1, 36.63], [-3.1, 1.72, 36.66], [-2.64, 4.66, 35.26], [-5.16, -2.18, 35.19], [-3.6, 2.5, 34.25], [-1.07, 1.93, 34.17], [-6.02, 3.0, 45.0], [-1.98, -0.25, 45.09], [-0.31, 4.38, 44.17], [-4.27, -0.02, 43.98], [-1.5, 6.43, 42.67], [-5.47, 2.05, 42.64], [-3.85, -0.75, 41.58], [-6.38, -0.12, 41.54], [-5.92, 2.83, 40.24], [-1.95, -0.3, 40.17], [-0.32, 4.39, 39.12], [-4.3, 0.02, 39.07], [-1.49, 6.44, 37.77], [-5.48, 2.07, 37.68], [-3.83, -0.78, 36.69], [-6.36, -0.18, 36.68], [-5.91, 2.81, 35.21], [-1.95, -0.34, 35.18], [-0.27, 4.38, 34.29], [-4.33, 0.12, 34.3]], "relaxed_positions_A": [[-2.16, 1.25, 6.75], [-4.33, 0.01, 8.42], [-4.33, 2.5, 10.4], [-2.17, 1.25, 12.27], [-4.33, 0.0, 14.15], [-4.33, 2.5, 16.13], [-2.17, 1.25, 17.79], [-4.33, 0.0, 20.86], [-4.33, 2.5, 22.52], [-2.17, 1.25, 24.49], [-4.33, 0.0, 26.38], [-4.33, 2.47, 28.22], [-2.18, 1.14, 30.14], [-2.15, 3.9, 32.35], [-4.33, -2.5, 6.75], [-6.5, -3.75, 8.42], [-0.0, 2.5, 10.4], [-4.33, 5.0, 12.27], [-6.5, 3.75, 14.15], [0.0, 2.5, 16.13], [-4.33, 5.0, 17.79], [-6.5, 3.75, 20.86], [-6.5, -1.25, 22.52], [-4.33, 5.0, 24.49], [0.0, 0.0, 26.38], [-6.49, -1.19, 28.25], [-4.47, 4.75, 30.38], [-4.37, -0.09, 31.63], [-6.5, 1.25, 6.75], [-2.16, 3.76, 8.42], [-2.17, -1.25, 10.4], [-6.5, 1.25, 12.27], [-2.17, 3.75, 14.15], [-2.17, 6.25, 16.13], [0.0, 5.0, 17.79], [-2.17, 3.75, 20.86], [-2.17, 6.25, 22.52], [0.0, 5.0, 24.49], [-2.17, 3.75, 26.38], [-2.2, -1.19, 28.29], [-0.18, 4.89, 30.18], [-0.09, 0.08, 32.16], [-2.75, 4.81, 45.07], [-5.21, -2.18, 45.16], [-3.54, 2.45, 44.24], [-1.0, 1.8, 44.05], [-4.73, 4.49, 42.74], [-2.2, 3.87, 42.71], [-0.59, 1.07, 41.65], [-3.11, 1.69, 41.61], [-2.65, 4.65, 40.3], [-5.18, -2.23, 40.24], [-3.55, 2.46, 39.19], [-1.02, 1.82, 39.11], [-4.74, 4.5, 37.81], [-2.21, 3.88, 37.75], [-0.57, 1.04, 36.67], [-3.09, 1.66, 36.71], [-2.63, 4.61, 35.33], [-5.17, -2.22, 35.19], [-3.59, 2.45, 34.31], [-1.07, 1.88, 34.2], [-6.0, 2.94, 45.07], [-1.96, -0.31, 45.16], [-0.29, 4.32, 44.24], [-4.25, -0.08, 44.05], [-1.48, 6.37, 42.74], [-5.45, 1.99, 42.71], [-3.83, -0.81, 41.65], [-6.36, -0.18, 41.61], [-5.9, 2.77, 40.3], [-1.93, -0.36, 40.24], [-0.3, 4.33, 39.19], [-4.27, -0.05, 39.13], [-1.47, 6.38, 37.81], [-5.45, 2.0, 37.75], [-3.81, -0.85, 36.73], [-6.34, -0.23, 36.72], [-5.89, 2.74, 35.33], [-1.95, -0.36, 35.19], [-0.27, 4.34, 34.33], [-4.34, 0.08, 34.34]], "largest_force_eV_per_A": 0.021}, "notes_on_the_results": {"warnings": ["The Fermi level has reached r²SCAN's own conduction band, whose carriers hold it back, so the barriers are less sure. The edges are read just behind the relaxed atoms.", "A negative barrier's size isn't reliable, since the edges were corrected after the charge had settled, and the k-mesh misses the band's extremum. It means that there is little or no barrier, and that the other is about the gap."]}, "run_times": ["structure search with the learned potential PET-MAD and D3 (82 atoms): 136 s on 16 vCPUs (AMD EPYC).", "r²SCAN+rVV10 potentials and edges of a bulk crystal in our DFT code (7 atoms): 6 s on 16 vCPUs (AMD EPYC).", "HSE06 band edges of a bulk crystal in our DFT code (7 atoms): 11 s on 16 vCPUs (AMD EPYC).", "r²SCAN+rVV10 relaxation of a slab in our DFT code, 3 runs (40 to 82 atoms): 86 to 323 s each on 16 vCPUs (AMD EPYC).", "r²SCAN+rVV10 single point of a slab in our DFT code, 3 runs (40 to 82 atoms): 39 to 328 s each on 16 vCPUs (AMD EPYC)."]}